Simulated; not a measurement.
{"property": "nucleation of a metal on a surface: a small cluster", "metal": "Rh", "atoms": 3, "substrate": "Si(100)-(2×1), with one NH₂ and one H on each dimer, and every NH₂ on the same side of the row", "series": ["Rh clusters on Si(100)-(2×1), with one NH₂ and one H on each dimer, and every NH₂ on the same side of the row, by the number of atoms", "Clusters of 3 atoms on Si(100)-(2×1), with one NH₂ and one H on each dimer, and every NH₂ on the same side of the row, by the metal", "Clusters of 3 Rh atoms, by the substrate"], "slab": "The slab was cut from the bulk crystal, with 7 atomic layers and an H-capped back. The lowest 2 layers and their H are held. The top's arrangement is the lowest in DFT of several that annealing with the learned potential PET-MAD-S proposed. Its cell has 88 atoms.", "method": "Plane-wave PAW DFT, with a dipole correction, a 2×2 k-mesh shifted off Γ and 0.03 eV of Gaussian smearing, from which the energies are extrapolated to none. r²SCAN+rVV10 (cutoff 510 eV) chose the structures. PBEsol (510 eV) and rev-vdW-DF2 (510 eV) relaxed those again wherever they give a value, with no wider search. All are on r²SCAN+rVV10's lattice. In the DFT code each final energy had a search for lower electronic states with collinear spins, which doesn't try every magnetic order. There is no spin–orbit, zero-point or thermal term, and no vibrations were calculated. The free atom is in each method's lowest state, which needn't be the real atom's.", "search": "The learned potentials PET-MAD-S v1.6.0 and PET-OMat-S v1.0.0 (with D3) and a third one relaxed 530 random, grown and altered starts, and any that split or came within 4.3 Å of its periodic image was dropped. r²SCAN+rVV10 at 450 eV on a 1×1 k-mesh shifted off Γ began to relax 8 of their low structures, and went on with 3, of which 1 had the full settings. A potential also chose some of the relaxations' steps, but every structure here ends on DFT's own forces (at most 0.06 eV/Å, or 0.08 in the other relaxed methods).", "definitions": "On the learned potentials most of this metal's clusters break bonds of this surface, so flat and heaped ones aren't compared. The energies are of the lowest structure that was met by relaxing clusters onto the surface, and include any reaction, so the binding against free atoms is only a lower bound. A positive binding is a gain.", "known_errors": "This method missed our own marks against measurements. In r²SCAN+rVV10, dimers' binding on metals had a median error of 47% (0.09 eV; always guessing the measured median gives 34%), too strong in 6 of 14, with the right sign in 10 of 11 changes over 0.1 eV. Lone atoms' binding, nearly all on metals, had a median error of 26% (0.53 eV; always guessing the measured median gives 15%), too strong in 21 of 26, with the right sign in 48 of 62 changes over 0.1 eV. Whether the flat cluster of six is the lower gave the observed wetting in 50 of 59 pairs, and wrongly said 'wets' in 9 and 'does not wet' in 0, while guessing that metals alone are wetted gets 50. No nitride, silica or passivated face was among these. A search of twice the effort from another seed, on 5 random pairs of this sort, ended over 0.1 eV lower for 3 of 10 structures and as much higher for 1 (by at most 0.6 eV, or 4% of that one's binding against free atoms).", "doubts": ["Some of these results are doubtful; see the notes after them."], "energies_eV": {"energy per atom over the bulk metal": {"r²SCAN+rVV10": 0.35, "PBEsol": 0.08, "rev-vdW-DF2": 0.35}, "binding per atom, against free atoms": {"r²SCAN+rVV10": 5.44, "PBEsol": 6.6, "rev-vdW-DF2": 5.76}}, "structures_in_r²SCAN+rVV10": {"surface_cell_ang": [[10.87, 0.0], [0.0, 10.87]], "lowest": {"shape": "planar", "distances_between_neighbours_ang": [2.93, 2.99], "each_atom's_nearest_in_the_slab_ang": ["Si 2.30, Si 2.32, Si 2.32, Si 2.41, Si 2.44", "Si 2.40, Si 2.48, Si 2.54, Si 2.55, Si 2.55, Si 2.58", "H 1.78, H 1.81, Si 2.24, Si 2.30, Si 2.40, Si 2.40"], "heights_over_the_clean_slab's_highest_atom_but_H_ang": [-2.69, -2.71, -0.74], "slab_bonds_parted": {"Si–Si": 5}, "largest_move_of_a_slab_atom_but_H_ang": 2.67, "bader_charge_e": -2.85, "atoms'_Hirshfeld_moments_muB": [0.1, 0.1, 0.1], "moment_of_the_cell_muB": 1.0, "highest_filled_and_lowest_empty_level_on_the_mesh_from_the_vacuum_eV": [-3.66, -3.45], "binding_within_the_cluster_lifted_off_and_frozen_eV": 2.85, "binding_of_that_frozen_cluster_to_the_slab_eV": 13.47, "distance_to_its_periodic_image_ang": 7.9, "atoms_from_its_middle_ang": ["Rh 0.80 -1.89 -0.64", "Rh 0.67 1.09 -0.67", "Rh -1.48 0.80 1.31"], "nearest_slab_atoms_ang": ["H -2.97 0.07 1.96", "H -0.91 2.38 1.97", "Si 0.37 -0.46 1.13", "Si 2.79 -1.12 0.21", "Si -0.93 2.81 0.34", "Si 0.35 -3.78 0.63", "Si -1.83 0.86 -1.06", "Si -3.57 0.07 0.37", "Si 2.23 -3.06 -2.19", "Si -0.33 -0.49 -2.28", "Si 2.38 2.24 -2.17", "Si 0.97 3.65 -0.86", "Si 1.00 0.92 -3.59", "Si 3.75 0.80 -0.84", "N 2.16 -0.47 1.89"]}}, "lone_adatom": {"in_r²SCAN+rVV10": {"each_atom's_nearest_in_the_slab_ang": ["Si 2.37, Si 2.37, Si 2.38, Si 2.38, Si 2.48, Si 2.54"], "heights_over_the_clean_slab's_highest_atom_but_H_ang": [-3.12], "largest_move_of_a_slab_atom_but_H_ang": 0.39, "bader_charge_e": -0.8, "atoms'_Hirshfeld_moments_muB": [0.3], "moment_of_the_cell_muB": 1.0, "highest_filled_and_lowest_empty_level_on_the_mesh_from_the_vacuum_eV": [-4.1, -3.79]}}, "free_atom's_unpaired_electrons": {"r²SCAN+rVV10": 3.0, "PBEsol": 3.0, "rev-vdW-DF2": 3.0, "HSE06+D3(BJ)": 3.0}, "bulk_metal_cohesive_energy_eV": {"r²SCAN+rVV10": 5.79, "PBEsol": 6.67, "rev-vdW-DF2": 6.11}, "clean_slab_in_r²SCAN+rVV10": {"band_edges_from_the_vacuum_on_a_2x2_mesh_through_Gamma_eV": [-4.46, -3.2]}, "other_runs": "Those of the lone adatom, the clean slab and the other references are in this pair's record of two atoms, and each smaller cluster's in its own.", "notes_on_the_results": {"doubts": ["Under the lone adatom, a slab atom over 4.5 Å away moved by 1.3 Å, so its energy may include a change of the surface itself.", "The lone adatom lies 3.1 Å below the slab's highest atom but H, and so in the surface or a hollow of it.", "Under the lowest cluster of 2, a slab atom over 4.5 Å away moved by 1.1 Å, so its energy may include a change of the surface itself.", "An atom of the lowest cluster of 2 lies 3.0 Å below the slab's highest atom but H, and so in the surface or a hollow of it.", "Under the lowest cluster, a slab atom over 4.5 Å away moved by 1.1 Å, so its energy may include a change of the surface itself.", "An atom of the lowest cluster lies 2.7 Å below the slab's highest atom but H, and so in the surface or a hollow of it.", "Where a surface reacts, a wider search often finds a lower lone adatom, and this one has had none. So no binding of a lone adatom, or against one, is given.", "On the learned potentials, bonds of the slab parted under 100% of the clusters of four that were let down on it. Such structures are many, so a lower one may well have been missed, for the lone adatom too."]}, "run_times": ["relaxations with a learned potential, and not DFT, 2 runs (91 atoms): 10 to 16 s each on one shared H100.", "search for a cluster's structures on the learned potential PET-MAD-S v1.6.0 (91 atoms): 1,587 s on 8 vCPUs (AMD EPYC).", "search for a cluster's structures on the learned potential PET-OMat-S v1.0.0 (91 atoms): 1,059 s on 8 vCPUs (Intel Xeon).", "r²SCAN+rVV10 points of a first look at a cluster, in the DFT code (91 atoms): 165 s on 8 vCPUs (AMD EPYC 9755).", "r²SCAN+rVV10 points of a first look at a cluster (first steps chosen on PET-MAD-S v1.6.0, corrected to them), in the DFT code, 3 runs (91 atoms): 121 to 316 s each on 8 vCPUs (AMD EPYC, Intel Xeon).", "r²SCAN+rVV10 points of a first look at a cluster (first steps chosen on PET-OMat-S v1.0.0, corrected to them), in the DFT code, 4 runs (91 atoms): 130 to 238 s each on 8 vCPUs (AMD EPYC, AMD EPYC 9755, Intel Xeon).", "r²SCAN+rVV10 points that relax a cluster (first steps chosen on PET-OMat-S v1.0.0, corrected to them), in the DFT code, 3 runs (91 atoms): 47 to 139 s each on 8 vCPUs (AMD EPYC, Intel Xeon).", "r²SCAN+rVV10 points that relax a cluster, with the search for lower states (first steps chosen on PET-OMat-S v1.0.0, corrected to them), in the DFT code (91 atoms): 355 s on 16 vCPUs (Intel Xeon).", "PBEsol points that relax a cluster, with the search for lower states (first steps chosen on PET-OMat-S v1.0.0, corrected to them), in the DFT code (91 atoms): 378 s on 16 vCPUs (Intel Xeon).", "rev-vdW-DF2 points that relax a cluster, with the search for lower states (first steps chosen on PET-OMat-S v1.0.0, corrected to them), in the DFT code (91 atoms): 586 s on 16 vCPUs (AMD EPYC 9755).", "r²SCAN+rVV10 single points of a cluster lifted off its slab, with the search for lower states, in the DFT code (3 atoms): 1,718 s on 8 vCPUs (AMD EPYC 9755)."]}